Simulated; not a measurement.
{"series": "Pb at the grain boundaries of Cu (fcc)", "what_changes": "the boundary", "about": "These values are gathered from the members' own records, and the series may have further members that aren't given here. A pair of members is compared in the methods that have both. The methods disagree on it if two put it in opposite orders, each by more than any stated margin, and it's otherwise too close to tell if one is within that margin. Signs are counted likewise. A percentage is null where the mean size is within the margin. Agreement between methods doesn't show that they're right.", "quantities": [{"quantity": "segregation energy, in eV: the guest's lowest form at the boundary less its lowest in the bulk, so negative where it's bound", "methods_and_checks": ["r²SCAN relaxations, from a learned potential's search, with the other methods as single points on those structures, scaled to their own lattices. They're at 0 K, with one guest in a small periodic cell. In our tests on 14 cases in metals, twice the area moved the lowest segregation energy by 0.04 eV on average (6% of the mean size, and at most 0.20 eV), and the change in the work of separation by 0.05 eV on average (5% of the mean size, and at most 0.39 eV). Harder searches on other potentials found a form over 0.05 eV lower, in the bulk or at the boundary, in none of 40 random cases, and on the faces in 1 of 40. This sort missed its lab check, of segregation energies in metals. Differences between guests' enthalpies in one metal were off by 0.43 eV, or 139% of their measured size. The median of three of our higher-energy boundaries stood for a polycrystal. Ours is the lowest site's energy at 0 K, while a measurement is made hot, and averages over many sites."], "members": [{"member": "Σ3 (111)[1-10] symmetric tilt boundary", "r²SCAN": 0.03, "PBEsol": 0.02, "RPBE": 0.03}, {"member": "Σ9 (221)[1-10] symmetric tilt boundary", "r²SCAN": -0.54, "PBEsol": -0.58, "RPBE": -0.48}, {"member": "Σ5 (310)[001] symmetric tilt boundary", "r²SCAN": -1.39, "PBEsol": -1.42, "RPBE": -1.22}, {"member": "Σ5 (210)[001] symmetric tilt boundary", "r²SCAN": -1.19, "PBEsol": -1.19, "RPBE": -1.01}], "agreement": {"margin": 0.05, "all methods": {"on_each_member's_sign": {"agree": 3, "disagree": 0, "too_close_to_tell": 1}, "on_each_pair's_order": {"agree": 6, "disagree": 0}}, "PBEsol against r²SCAN": {"on_each_member's_sign": {"agree": 3, "disagree": 0, "too_close_to_tell": 1}, "on_each_pair's_order": {"agree": 6, "disagree": 0}, "mean_difference": -0.02, "mean_absolute_difference_as_percent_of_the_mean_size": 2.5, "mean_absolute_difference_in_changes_between_members_as_percent_of_their_mean_size": 2.9}, "RPBE against r²SCAN": {"on_each_member's_sign": {"agree": 3, "disagree": 0, "too_close_to_tell": 1}, "on_each_pair's_order": {"agree": 6, "disagree": 0}, "mean_difference": 0.102, "mean_absolute_difference_as_percent_of_the_mean_size": 13.0, "mean_absolute_difference_in_changes_between_members_as_percent_of_their_mean_size": 13.2}}}, {"quantity": "change in the ideal work of separation, in eV for each guest, when the boundary is parted into two free faces, with the guest in its lowest form on or just under either face", "methods_and_checks": ["r²SCAN relaxations, from a learned potential's search, with the other methods as single points on those structures, scaled to their own lattices. They're at 0 K, with one guest in a small periodic cell. In our tests on 14 cases in metals, twice the area moved the lowest segregation energy by 0.04 eV on average (6% of the mean size, and at most 0.20 eV), and the change in the work of separation by 0.05 eV on average (5% of the mean size, and at most 0.39 eV). Harder searches on other potentials found a form over 0.05 eV lower, in the bulk or at the boundary, in none of 40 random cases, and on the faces in 1 of 40. This sort passed its lab check, of the sign of a guest's effect on cohesion in metals. Most of those measurements are loose, and the size of the change is unchecked."], "members": [{"member": "Σ3 (111)[1-10] symmetric tilt boundary", "r²SCAN": -2.41, "PBEsol": -2.31, "RPBE": -2.05}, {"member": "Σ9 (221)[1-10] symmetric tilt boundary", "r²SCAN": -2.04, "PBEsol": -1.91, "RPBE": -1.7}, {"member": "Σ5 (310)[001] symmetric tilt boundary", "r²SCAN": -1.28, "PBEsol": -1.17, "RPBE": -1.05}, {"member": "Σ5 (210)[001] symmetric tilt boundary", "r²SCAN": -1.5, "PBEsol": -1.42, "RPBE": -1.27}], "agreement": {"margin": 0.05, "all methods": {"on_each_member's_sign": {"agree": 4, "disagree": 0}, "on_each_pair's_order": {"agree": 6, "disagree": 0}}, "PBEsol against r²SCAN": {"on_each_member's_sign": {"agree": 4, "disagree": 0}, "on_each_pair's_order": {"agree": 6, "disagree": 0}, "mean_difference": 0.105, "mean_absolute_difference_as_percent_of_the_mean_size": 5.8, "mean_absolute_difference_in_changes_between_members_as_percent_of_their_mean_size": 4.1}, "RPBE against r²SCAN": {"on_each_member's_sign": {"agree": 4, "disagree": 0}, "on_each_pair's_order": {"agree": 6, "disagree": 0}, "mean_difference": 0.29, "mean_absolute_difference_as_percent_of_the_mean_size": 16.0, "mean_absolute_difference_in_changes_between_members_as_percent_of_their_mean_size": 12.7}}}]}